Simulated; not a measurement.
{"property": "nucleation of a metal on a surface: a small cluster, flat against heaped", "metal": "Al", "atoms": 2, "substrate": "Ru(0001), with a full layer of H in fcc hollows", "series": ["Al clusters on Ru(0001), with a full layer of H in fcc hollows, by the number of atoms", "Clusters of 2 atoms on Ru(0001), with a full layer of H in fcc hollows, by the metal", "Clusters of 2 Al atoms, by the substrate"], "slab": "The slab was cut from the bulk crystal, with 4 atomic layers. The lowest 2 are held at the bulk's places. Its cell has 80 atoms.", "method": "Plane-wave PAW DFT, with a dipole correction, a 3×3 k-mesh and 0.15 eV of Gaussian smearing, from which the energies are extrapolated to none. r²SCAN+rVV10 (cutoff 510 eV) chose the structures. RPBE (510 eV) and PBEsol (510 eV) relaxed those again wherever they give a value, with no wider search. All are on r²SCAN+rVV10's lattice. In the DFT code each final energy had a search for lower electronic states with collinear spins, which doesn't try every magnetic order. There is no spin–orbit, zero-point or thermal term, and no vibrations were calculated. The free atom is in each method's lowest state, which needn't be the real atom's.", "search": "The learned potentials PET-MAD-S v1.6.0 and PET-OMat-S v1.0.0 (with D3) and a third one relaxed 350 random, grown and altered starts, and any that split or came within 4.3 Å of its periodic image was dropped. r²SCAN+rVV10 at 450 eV on a 2×2 k-mesh shifted off Γ began to relax 9 of their low structures, and went on with 5, of which 4 had the full settings. A potential also chose some of the relaxations' steps, but every structure here ends on DFT's own forces (at most 0.06 eV/Å, or 0.08 in the other relaxed methods).", "definitions": "A cluster is heaped if an atom sits on top of others, or stands over 1.2 Å above one and clearly further from the slab, so an upright one counts. Any other is called flat, and can be tilted, puckered or even three-dimensional. Either may be a saddle. One under which a bond of the slab has parted counts apart, as reacted. Reactions, alloying and defects weren't searched for. But for their difference, the energies are of the lower of flat and heaped, and a positive binding is a gain.", "known_errors": "This method missed our own marks against measurements. In r²SCAN+rVV10, dimers' binding on metals had a median error of 47% (0.09 eV; always guessing the measured median gives 34%), too strong in 6 of 14, with the right sign in 10 of 11 changes over 0.1 eV. Lone atoms' binding, nearly all on metals, had a median error of 26% (0.53 eV; always guessing the measured median gives 15%), too strong in 21 of 26, with the right sign in 48 of 62 changes over 0.1 eV. Whether the flat cluster of six is the lower gave the observed wetting in 50 of 59 pairs, and wrongly said 'wets' in 9 and 'does not wet' in 0, while guessing that metals alone are wetted gets 50. No nitride, silica or passivated face was among these. A search of twice the effort from another seed, on 25 random pairs of this sort, ended over 0.1 eV lower for 8 of 129 structures and as much higher for 1 (by at most 1.2 eV, or 11% of that one's binding against free atoms). It found 6 forms that the first hadn't, and missed 3. With a denser mesh (and a metal one layer thicker) or a wider sheet, the binding per atom of 12 clusters of four against free atoms moved by at most 0.09 eV (2%). Heaped less flat moved by at most 0.11 eV (10% of its mean size), but for one case whose new search missed the lowest heap, by 2.0 eV.", "doubts": ["Some of these results are doubtful; see the notes after them."], "energies_eV": {"heaped less flat, for the whole cluster (positive if flat is lower)": {"r²SCAN+rVV10": 1.74, "RPBE": 1.21}, "binding per atom, against lone adatoms": {"r²SCAN+rVV10": 0.38, "RPBE": 0.34}, "binding of the last atom, against a lone adatom": {"r²SCAN+rVV10": 0.77, "RPBE": 0.69}, "energy per atom over the bulk metal": {"r²SCAN+rVV10": 0.34, "RPBE": 0.48}, "binding per atom, against free atoms": {"r²SCAN+rVV10": 3.39, "RPBE": 2.68}}, "agreement_on_the_sign": {"heaped less flat, for the whole cluster (positive if flat is lower)": "all 2 methods agree", "binding per atom, against lone adatoms": "all 2 methods agree"}, "changes_of_form": ["In PBEsol the flat cluster reacted with the surface."], "reacted_over_the_lowest_intact_in_r²SCAN+rVV10_eV": -0.24, "structures_in_r²SCAN+rVV10": {"surface_cell_ang": [[10.79, 0.0], [-5.39, 9.34]], "flat": {"shape": "a line", "raised_atoms": 0, "distances_between_neighbours_ang": [2.54], "each_atom's_nearest_in_the_slab_ang": ["H 1.97, H 2.00, H 2.20, Ru 2.55, Ru 2.60, Ru 2.61", "H 1.97, H 2.00, H 2.20, Ru 2.55, Ru 2.60, Ru 2.61"], "heights_over_the_clean_slab's_highest_atom_but_H_ang": [2.09, 2.09], "largest_move_of_a_slab_atom_but_H_ang": 0.09, "atoms'_Hirshfeld_moments_muB": [0.0, 0.0], "moment_of_the_cell_muB": 0.0, "work_function_eV": 4.59, "binding_within_the_cluster_lifted_off_and_frozen_eV": 1.67, "binding_of_that_frozen_cluster_to_the_slab_eV": 5.11, "distance_to_its_periodic_image_ang": 8.3, "atoms_from_its_middle_ang": ["Al -1.27 0.00 0.00", "Al 1.27 0.00 0.00"], "nearest_slab_atoms_ang": ["H 1.39 -1.67 -1.05", "H -1.39 -1.67 -1.05", "H -2.76 0.84 -1.03", "H 2.76 0.84 -1.03", "H 0.00 1.59 -0.84", "Ru -1.34 1.56 -2.02", "Ru 1.34 1.56 -2.02", "Ru 2.71 -0.80 -2.00", "Ru -2.71 -0.81 -2.00", "Ru 0.00 -0.81 -2.13", "H -1.42 3.11 -1.05", "H 1.42 3.11 -1.05", "H 4.04 -1.56 -1.02", "H -4.04 -1.56 -1.02"]}, "heaped": {"shape": "a line", "raised_atoms": 1, "distances_between_neighbours_ang": [2.72], "each_atom's_nearest_in_the_slab_ang": ["H 4.07", "H 1.94, H 1.94, H 1.94, Ru 2.60, Ru 2.60, Ru 2.60"], "heights_over_the_clean_slab's_highest_atom_but_H_ang": [4.82, 2.1], "largest_move_of_a_slab_atom_but_H_ang": 0.05, "bader_charge_e": 1.47, "atoms'_Hirshfeld_moments_muB": [0.0, 0.0], "moment_of_the_cell_muB": 0.0, "work_function_eV": 4.13, "binding_within_the_cluster_lifted_off_and_frozen_eV": 1.63, "binding_of_that_frozen_cluster_to_the_slab_eV": 3.42, "distance_to_its_periodic_image_ang": 10.8, "atoms_from_its_middle_ang": ["Al -0.03 -0.05 1.36", "Al 0.03 0.05 -1.36"], "nearest_slab_atoms_ang": ["H 1.44 0.86 -2.41", "H 0.03 -1.58 -2.41", "H -1.38 0.86 -2.41", "Ru 0.03 1.63 -3.42", "Ru 1.41 -0.75 -3.42", "Ru -1.34 -0.75 -3.42", "H 0.03 3.14 -2.40", "H -2.65 -1.50 -2.40", "H 2.72 -1.50 -2.40"]}, "reacted": {"shape": "a line", "distances_between_neighbours_ang": [2.65], "each_atom's_nearest_in_the_slab_ang": ["H 1.79, H 2.01, H 2.04, Ru 2.50, Ru 2.54, Ru 2.68", "Ru 2.49, Ru 2.53, Ru 2.57, H 2.69, H 2.78, H 2.86"], "heights_over_the_clean_slab's_highest_atom_but_H_ang": [2.08, 1.99], "slab_bonds_parted": {"H–Ru": 4}, "largest_move_of_a_slab_atom_but_H_ang": 0.16, "bader_charge_e": 2.62, "atoms'_Hirshfeld_moments_muB": [0.0, 0.0], "moment_of_the_cell_muB": 0.0, "work_function_eV": 4.6, "distance_to_its_periodic_image_ang": 8.5, "atoms_from_its_middle_ang": ["Al -1.12 0.71 0.04", "Al 1.12 -0.71 -0.04"], "nearest_slab_atoms_ang": ["H -2.77 0.04 -0.15", "H -0.13 2.26 -0.74", "H -1.32 -0.94 -1.14", "H -2.74 2.18 -0.78", "Ru -0.06 -0.06 -2.14", "Ru -1.42 2.29 -1.87", "Ru 2.61 -0.05 -1.99", "Ru 1.27 -2.38 -1.98", "Ru -2.79 -0.05 -1.91", "H 2.62 1.45 -0.96", "H -0.02 -3.16 -0.96", "H 3.95 -0.79 -1.00", "H 2.59 -3.17 -0.98", "H -1.44 3.90 -1.02"]}}, "lone_adatom": {"binding_against_the_free_atom_eV": {"r²SCAN+rVV10": 3.01, "RPBE": 2.34, "PBEsol": 3.1}, "in_r²SCAN+rVV10": {"each_atom's_nearest_in_the_slab_ang": ["H 1.96, H 1.96, H 1.96, Ru 2.59, Ru 2.59, Ru 2.59"], "heights_over_the_clean_slab's_highest_atom_but_H_ang": [2.09], "largest_move_of_a_slab_atom_but_H_ang": 0.07, "bader_charge_e": 1.29, "atoms'_Hirshfeld_moments_muB": [0.5], "moment_of_the_cell_muB": 0.1, "work_function_eV": 4.76}}, "free_atom's_unpaired_electrons": {"r²SCAN+rVV10": 1.0, "RPBE": 1.0, "PBEsol": 1.0}, "bulk_metal_cohesive_energy_eV": {"r²SCAN+rVV10": 3.74, "RPBE": 3.16, "PBEsol": 3.81}, "clean_slab_in_r²SCAN+rVV10": {"work_function_eV": 5.06}, "notes_on_the_results": {"doubts": ["With 2 Al a reacted structure lies lower in r²SCAN+rVV10, so the intact ones that the energies use are only metastable."]}, "run_times": ["relaxations with a learned potential, and not DFT, 5 runs (81 to 82 atoms): 1 to 12 s each on one shared H100.", "search for a cluster's structures on the learned potential PET-MAD-S v1.6.0, 2 runs (81 to 82 atoms): 200 to 689 s each on 8 vCPUs (AMD EPYC).", "search for a cluster's structures on the learned potential PET-OMat-S v1.0.0, 2 runs (81 to 82 atoms): 138 to 294 s each on 8 vCPUs (AMD EPYC).", "r²SCAN+rVV10 points of a first look at a cluster, in the DFT code, 10 runs (81 to 82 atoms): 73 to 286 s each on 8 vCPUs (AMD EPYC, AMD EPYC 9755, Intel Xeon).", "r²SCAN+rVV10 points of a first look at a cluster (first steps chosen on PET-MAD-S v1.6.0, corrected to them), in the DFT code, 4 runs (81 to 82 atoms): 88 to 232 s each on 8 vCPUs (AMD EPYC, AMD EPYC 9755, Intel Xeon).", "r²SCAN+rVV10 points of a first look at a cluster (first steps chosen on PET-OMat-S v1.0.0, corrected to them), in the DFT code, 9 runs (81 to 82 atoms): 80 to 253 s each on 8 vCPUs (AMD EPYC, AMD EPYC 9755, Intel Xeon).", "r²SCAN+rVV10 points that relax a cluster (first steps chosen on PET-MAD-S v1.6.0, corrected to them), in the DFT code, 2 runs (82 atoms): 178 to 197 s each on 8 vCPUs (Intel Xeon).", "r²SCAN+rVV10 points that relax a cluster (first steps chosen on PET-OMat-S v1.0.0, corrected to them), in the DFT code, 3 runs (81 to 82 atoms): 150 to 572 s each on 8 vCPUs (AMD EPYC 9755, Intel Xeon).", "r²SCAN+rVV10 points that relax a cluster, with the search for lower states (first steps chosen on PET-MAD-S v1.6.0, corrected to them), in the DFT code, 4 runs (81 to 82 atoms): 744 to 3,901 s each on 16 vCPUs (AMD EPYC, AMD EPYC 9755, Intel Xeon).", "r²SCAN+rVV10 points that relax a cluster, with the search for lower states, in the DFT code, 3 runs (81 to 82 atoms): 1,520 to 3,019 s each on 16 vCPUs (AMD EPYC 9755, Intel Xeon).", "RPBE points that relax a cluster, with the search for lower states (first steps chosen on PET-MAD-S v1.6.0, corrected to them), in the DFT code, 3 runs (81 to 82 atoms): 562 to 835 s each on 16 vCPUs (AMD EPYC, Intel Xeon).", "PBEsol points that relax a cluster, with the search for lower states (first steps chosen on PET-MAD-S v1.6.0, corrected to them), in the DFT code, 3 runs (81 to 82 atoms): 413 to 546 s each on 16 vCPUs (AMD EPYC, AMD EPYC 9755, Intel Xeon).", "r²SCAN+rVV10 single points of a cluster lifted off its slab, with the search for lower states, in the DFT code, 2 runs (2 atoms): 69 to 267 s each on 8 vCPUs (AMD EPYC 9755, Intel Xeon).", "RPBE points that relax a cluster, with the search for lower states, in the DFT code (82 atoms): 272 s on 16 vCPUs (AMD EPYC).", "PBEsol points that relax a cluster, with the search for lower states, in the DFT code (82 atoms): 340 s on 16 vCPUs (Intel Xeon).", "r²SCAN+rVV10 relaxation of a clean slab (80 atoms): 507 s on 16 vCPUs (AMD EPYC).", "test of whether clusters break a slab's bonds, on the learned potential PET-MAD-S v1.6.0 (84 atoms): 130 s on 4 vCPUs (Intel Xeon).", "test of whether clusters break a slab's bonds, on the learned potential PET-OMat-S v1.0.0 (84 atoms): 74 s on 4 vCPUs (Intel Xeon).", "drawing of a cluster's random starts, 14 runs (81 to 86 atoms): 2 to 6 s each on 4 vCPUs (AMD EPYC, Intel Xeon).", "RPBE relaxation of a clean slab, 2 runs (80 atoms): 26 to 483 s each on 16 vCPUs (AMD EPYC).", "PBEsol relaxation of a clean slab, 2 runs (80 atoms): 29 to 568 s each on 16 vCPUs (AMD EPYC).", "r²SCAN+rVV10 points that relax a cluster, with the search for lower states (first steps chosen on PET-OMat-S v1.0.0, corrected to them), in the DFT code (81 atoms): 5,662 s on 16 vCPUs (Intel Xeon).", "r²SCAN+rVV10 single point of a clean slab, with the search for lower states, in the DFT code (80 atoms): 492 s on 16 vCPUs (AMD EPYC).", "r²SCAN+rVV10 states of a free atom in the DFT code (1 atoms): 249 s on 8 vCPUs (AMD EPYC).", "r²SCAN+rVV10 relaxation of a bulk metal in the DFT code (1 atoms): 8 s on 8 vCPUs (AMD EPYC).", "RPBE single point of a clean slab, with the search for lower states, in the DFT code (80 atoms): 256 s on 16 vCPUs (AMD EPYC).", "RPBE states of a free atom in the DFT code (1 atoms): 42 s on 8 vCPUs (AMD EPYC).", "RPBE relaxation of a bulk metal in the DFT code (1 atoms): 9 s on 8 vCPUs (AMD EPYC).", "PBEsol single point of a clean slab, with the search for lower states, in the DFT code (80 atoms): 253 s on 16 vCPUs (AMD EPYC).", "PBEsol states of a free atom in the DFT code (1 atoms): 78 s on 8 vCPUs (AMD EPYC).", "PBEsol relaxation of a bulk metal in the DFT code (1 atoms): 6 s on 8 vCPUs (AMD EPYC)."]}